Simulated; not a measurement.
{"material": "P-42₁c Pd₄Se(100) on I-42d CuAlS₂(101)", "family": "metals on semiconductors and insulators", "design": {"substrate": "CuAlS2", "film": "Pd4Se", "fit": 1}, "method": "One abrupt interface between two stoichiometric slabs in vacuum, at 0 K, with the film strained to the substrate. Indices are on the axes of each space group's standard setting. Each crystal was relaxed beforehand in r²SCAN+rVV10 in VASP. The learned potential PET-MAD ranked its faces and endings, and with D3 chose the arrangement, and but for magnetic metals and some other magnets set the film's thinning and inner displacements and each slab's far face, which DFT holds as they are. r²SCAN+rVV10 in our DFT code (PAW, 480 eV, dipole correction) relaxed up to 6 Å on each side of the interface, and the same atoms of each slab alone, for up to three pairs of endings. The values are those of the pair with the highest work of separation less the cost of its two cuts, which is the potential's less what the bare slabs gain in DFT. Band edges are those of the unstrained bulk crystals in HSE06, plus any spin–orbit shift from r²SCAN in VASP, lined up by the atoms' potentials in each slab's middle, and followed to the interface along any field there.", "check_against_measurements": {"summary": "The barriers were compared with published measurements on 249 pairs, whatever face was measured and with a pair's two barriers related by its measured gap, and were 0.45 eV off for electrons and 0.53 for holes (root mean square), with the largest misses on wide gaps. Their differences between two substrates under one metal beat predicting none, though for electrons only narrowly without the gaps of over 5 eV, but those between two metals on one substrate didn't: they were 0.44 eV off against 0.38, though 70% of those measured at 0.2 eV or more had the right sign. The works were compared with those of 62 pairs, mostly from liquid drops on ceramics or glass and then raised by 28% (the median by which the solid metals' calculated surface energies exceed their liquids' measured surface tensions), and were 0.76 J/m² too high on average, most of all on nitrides, SiC and diamond, and their differences were worse than predicting none (1.04 against 0.54 J/m²). The dipole is unchecked. Where two metals' barriers were calculated to differ by 0.65 eV or more, the measured difference was typically a third of that, so a ranking of metals is the calculation's, and may not hold in real contacts. The 25 electron barriers that were calculated at 0.6 eV or less, with 1.5 eV or more for holes, were 0.5 eV too low on average. About a fifth of the library was added after this comparison: most of its magnets, ordered alloys and semimetals, every crystal of over 24 atoms, and those with Pr, Nd or a noble gas. Eleven electron barriers with those metals, seven of them Cr's, were then 0.77 eV off, or 0.43 without Cr on BN, which was 2.2 eV too low. Three more were stopped unfinished.", "properties": {"electron barrier": {"bar": "missed, with an error in a change of substrate of 0.63 eV, against a bar of 0.40 and 1.31 for predicting no change", "least_change_taken_as_resolved": "0.65 eV"}, "hole barrier": {"bar": "missed, with an error in a change of substrate of 0.80 eV, against a bar of 0.40 and 1.71 for predicting no change", "least_change_taken_as_resolved": "0.8 eV"}}, "failed": {"a barrier's change between two metals on one substrate": "an error of 0.44 eV, against a bar of 0.40 and 0.38 for predicting no change", "work of separation": "an error in a change of 1.04 J/m², against a bar of 0.45 and 0.54 for predicting no change"}}, "known_limit": "Against measurements of liquid metals on crystals with a gap, this method's works of separation did worse than predicting no change. They are those of ideal, clean faces, and can be many times the measured ones, above all on diamond, SiC and nitrides. Our DFT code often warns that a k-mesh, which is shifted off Γ, lacks the crystal's symmetry. For 107 bulk crystals with that warning, the HSE06 gaps were within 0.1 eV of VASP's. Its effect on the slabs is untested.", "warnings": ["Nothing tests how far the two crystals would react in time, or whether this interface could be grown. Other faces, endings or oxygen contents can give very different values."], "substrate": {"formula": "CuAlS2", "space_group": "I-42d", "lattice_lengths_A": [5.277, 5.277, 10.446], "face": "(101)", "cells_in_the_ending": 1, "outer_planes_before_relaxing": "S, Al at 0.6 Å, S at 1.1 Å, Al at 1.7 Å", "on_the_relaxed_bare_face": "each element's outermost atom lies at a depth of 0.0 Å for S, 1.2 Å for Al and 2.8 Å for Cu", "hse06_gap_eV": 3.14, "r2scan_rvv10_gap_without_spin_orbit_coupling_eV": 2.24, "spin_orbit_coupling_included": true, "bare_ionisation_energy_eV": 6.51, "bare_electron_affinity_eV": 3.37}, "film": {"formula": "Pd4Se", "space_group": "P-42_1c", "lattice_lengths_A": [5.255, 5.255, 5.677], "face": "(100)", "cells_in_the_ending": 1, "outer_planes_before_relaxing": "Pd, Pd₂ at 0.6 Å, Pd at 1.3 Å, Se at 2.0 Å", "on_the_relaxed_bare_face": "each element's outermost atom lies at a depth of 0.0 Å for Pd and 1.5 Å for Se", "note": "The lattice lengths are the unstrained crystal's, and the bare levels the strained film's.", "bare_work_function_eV": 4.86}, "fit": "2 cells of Pd₄Se(100) on 2 of CuAlS₂(101), with [010] along [010], in 61.8 Å² and 114 atoms; the film is strained by +3.1% and +0.4% in the plane and −1.9% along its normal", "values": {"electron_barrier_eV": 1.96, "hole_barrier_eV": 1.17, "work_of_separation_J_per_m2": 1.84, "shortest_distance_across_A": 2.34, "interface_dipole_eV": -0.47}, "standard_errors": {}, "definitions": {"electron_barrier_eV": "The substrate's conduction edge less the Fermi level.", "hole_barrier_eV": "The Fermi level less the substrate's valence edge.", "work_of_separation_J_per_m2": "The energy to part the interface into two relaxed slabs, with the film still strained.", "shortest_distance_across_A": "The shortest distance between an atom of the substrate and one of the film.", "interface_dipole_eV": "How far joining raises the film's levels against the substrate's, from where a common vacuum level puts them."}, "search": ["the learned potential PET-MAD, with D3's dispersion, relaxed 128 placings of 4 pairs of endings, and has a work of separation of 1.85 J/m² for this one", "CuAlS₂ ends, before relaxing and in one cell of its face, in S, Al at 0.6 Å, S at 1.1 Å, Al at 1.7 Å", "Pd₄Se ends, before relaxing and in one cell of its face, in Pd, Pd₂ at 0.6 Å, Pd at 1.3 Å, Se at 2.0 Å"], "other_endings": ["in the same DFT with CuAlS₂ ending in Cu, S at 0.6 Å, Cu at 1.2 Å, S at 1.8 Å, which ranks 0.26 J/m² behind: electron barrier 1.75 eV, hole barrier 1.38 eV, dipole +0.00 eV and work of separation 1.58 J/m², with a bare ionisation energy of 6.24 eV for CuAlS₂ and Pd–S nearest across (its joined cell's furthest atom, of Cu, moved 1.17 Å)", "in the same DFT with CuAlS₂ ending in Cu, S at 0.6 Å, Cu at 1.2 Å, S at 1.8 Å and Pd₄Se ending in Se, Pd at 0.7 Å, Pd₂ at 1.3 Å, Pd at 2.0 Å, which ranks 0.91 J/m² behind: electron barrier 1.81 eV, hole barrier 1.33 eV, dipole +0.23 eV and work of separation 0.92 J/m², with a bare ionisation energy of 6.24 eV for CuAlS₂, a bare work function of 5.15 eV for Pd₄Se and Pd–S nearest across (its joined cell's furthest atom, of Se, moved 0.50 Å)"], "bonding": "shortest distance across 2.34 Å (Pd–S, the film's atom first); contacts within 1.17 times their covalent radii and 0.7 Å of both atoms' shortest: Pd–S 11.3 per nm² at 2.34–2.74 Å, Pd–Al 8.1 per nm² at 2.37–2.75 Å", "structure": {"cell_A": [[5.277, 0.0, 0.0], [0.0, 11.704, 0.0], [0.0, 0.0, 44.8]], "symbols": "Cu S Cu S Al S Al S Cu S Cu S Al S Al S Cu S Cu S Al S Al S Cu S Cu S Al S Al S Cu S Cu S Al S Al S Cu S Cu S Al S Al S Cu S Cu S Al S Al S Cu S Cu S Al S Al S Se Pd Pd Pd Pd Se Pd Pd Pd Pd Se Pd Pd Pd Pd Se Pd Pd Pd Pd Se Pd Pd Pd Pd Se Pd Pd Pd Pd Se Pd Pd Pd Pd Se Pd Pd Pd Pd Se Pd Pd Pd Pd Se Pd Pd Pd Pd", "substrate_atoms": 64, "positions_from_the_learned_potential_A": [[5.18, 2.68, 7.52], [3.62, 3.98, 6.91], [4.95, 5.25, 8.15], [1.43, 1.53, 8.45], [2.72, 3.39, 8.85], [1.39, 5.11, 9.57], [5.27, 1.06, 10.15], [3.95, 2.8, 10.71], [5.28, 4.57, 11.31], [1.28, 0.47, 11.91], [2.64, 2.23, 12.49], [1.32, 4.01, 13.11], [2.64, 5.75, 13.67], [3.99, 1.66, 14.26], [5.28, 3.42, 14.85], [3.96, 5.17, 15.41], [2.64, 1.09, 16.03], [1.28, 2.85, 16.62], [2.64, 4.61, 17.2], [3.96, 0.54, 17.82], [5.28, 2.28, 18.38], [3.99, 4.04, 18.97], [0.0, 5.81, 19.56], [1.33, 1.7, 20.12], [2.65, 3.48, 20.75], [1.3, 5.24, 21.32], [5.22, 1.17, 21.87], [3.95, 2.93, 22.54], [5.21, 4.73, 23.05], [1.33, 0.56, 23.64], [2.64, 2.3, 24.3], [1.31, 4.13, 24.74], [2.54, 8.54, 7.52], [0.99, 9.83, 6.91], [2.31, 11.11, 8.15], [4.07, 7.38, 8.45], [0.09, 9.24, 8.85], [4.03, 10.96, 9.57], [2.63, 6.91, 10.15], [1.31, 8.65, 10.71], [2.64, 10.42, 11.31], [3.92, 6.33, 11.91], [5.28, 8.09, 12.49], [3.96, 9.86, 13.11], [5.28, 11.61, 13.67], [1.35, 7.52, 14.26], [2.64, 9.28, 14.85], [1.32, 11.02, 15.41], [5.28, 6.94, 16.03], [3.92, 8.71, 16.62], [5.28, 10.47, 17.2], [1.32, 6.39, 17.82], [2.64, 8.13, 18.38], [1.35, 9.89, 18.97], [2.64, 11.66, 19.55], [3.97, 7.56, 20.12], [0.04, 9.3, 20.77], [3.95, 11.07, 21.28], [2.66, 7.0, 21.92], [1.34, 8.74, 22.55], [2.62, 10.53, 23.03], [4.01, 6.51, 23.68], [0.12, 8.21, 24.43], [4.12, 10.12, 24.64], [4.4, 6.57, 37.89], [0.3, 4.57, 37.07], [1.0, 7.46, 36.65], [3.68, 8.45, 36.47], [3.02, 5.59, 36.15], [1.76, 9.46, 35.36], [0.25, 5.66, 34.61], [5.09, 8.61, 34.06], [2.42, 7.46, 33.96], [2.94, 4.58, 33.44], [4.35, 6.59, 32.74], [0.48, 4.58, 32.07], [1.03, 7.51, 31.53], [3.66, 8.6, 31.37], [3.11, 5.64, 30.88], [1.71, 9.55, 30.16], [0.26, 5.7, 29.45], [5.05, 8.67, 28.96], [2.44, 7.52, 28.92], [2.82, 4.67, 28.27], [4.25, 6.6, 27.54], [0.38, 4.74, 26.83], [1.02, 7.63, 26.54], [3.5, 8.61, 26.38], [2.94, 5.61, 25.7], [4.4, 0.71, 37.89], [0.3, 10.42, 37.07], [1.0, 1.61, 36.65], [3.68, 2.59, 36.47], [3.02, 11.44, 36.15], [1.76, 3.61, 35.36], [0.25, 11.51, 34.61], [5.09, 2.76, 34.06], [2.42, 1.6, 33.96], [2.94, 10.43, 33.44], [4.35, 0.74, 32.74], [0.48, 10.44, 32.07], [1.03, 1.65, 31.53], [3.66, 2.75, 31.37], [3.13, 11.51, 30.86], [1.7, 3.65, 30.17], [0.32, 11.54, 29.45], [5.04, 2.78, 28.99], [2.48, 1.64, 28.84], [2.92, 10.56, 28.26], [4.48, 0.72, 27.48], [0.55, 10.36, 26.77], [1.04, 2.11, 26.52], [3.67, 2.85, 26.42], [2.77, 0.19, 25.74]], "relaxed_positions_A": [[5.18, 2.68, 7.52], [3.62, 3.98, 6.91], [4.95, 5.25, 8.15], [1.43, 1.53, 8.45], [2.72, 3.39, 8.85], [1.39, 5.11, 9.57], [5.27, 1.06, 10.15], [3.95, 2.8, 10.71], [5.28, 4.57, 11.31], [1.28, 0.47, 11.91], [2.64, 2.23, 12.49], [1.32, 4.01, 13.11], [2.64, 5.75, 13.67], [3.99, 1.66, 14.26], [5.28, 3.42, 14.85], [3.96, 5.17, 15.41], [2.64, 1.09, 16.03], [1.28, 2.85, 16.62], [2.64, 4.61, 17.2], [3.96, 0.54, 17.82], [5.28, 2.28, 18.38], [3.99, 4.04, 18.97], [0.0, 5.8, 19.56], [1.31, 1.7, 20.13], [2.63, 3.48, 20.73], [1.28, 5.24, 21.34], [5.21, 1.16, 21.9], [3.92, 2.92, 22.54], [5.18, 4.72, 23.06], [1.32, 0.56, 23.69], [2.66, 2.31, 24.35], [1.26, 4.09, 24.76], [2.54, 8.54, 7.52], [0.99, 9.83, 6.91], [2.31, 11.11, 8.15], [4.07, 7.38, 8.45], [0.09, 9.24, 8.85], [4.03, 10.96, 9.57], [2.63, 6.91, 10.15], [1.31, 8.65, 10.71], [2.64, 10.42, 11.31], [3.92, 6.33, 11.91], [5.28, 8.09, 12.49], [3.96, 9.86, 13.11], [5.28, 11.61, 13.67], [1.35, 7.52, 14.26], [2.64, 9.28, 14.85], [1.32, 11.02, 15.41], [5.28, 6.94, 16.03], [3.92, 8.71, 16.62], [5.28, 10.47, 17.2], [1.32, 6.39, 17.82], [2.64, 8.13, 18.38], [1.35, 9.89, 18.97], [2.63, 11.66, 19.55], [3.96, 7.55, 20.12], [0.02, 9.31, 20.75], [3.93, 11.07, 21.29], [2.65, 7.01, 21.92], [1.29, 8.73, 22.55], [2.57, 10.52, 23.01], [3.98, 6.5, 23.7], [0.11, 8.19, 24.45], [4.08, 10.1, 24.62], [4.42, 6.59, 37.9], [0.32, 4.6, 37.08], [1.02, 7.49, 36.66], [3.7, 8.47, 36.48], [3.04, 5.62, 36.16], [1.78, 9.48, 35.37], [0.27, 5.68, 34.62], [5.11, 8.63, 34.06], [2.44, 7.48, 33.96], [2.96, 4.61, 33.45], [4.37, 6.62, 32.74], [0.5, 4.61, 32.08], [1.05, 7.53, 31.53], [3.69, 8.63, 31.38], [3.13, 5.67, 30.89], [1.72, 9.57, 30.17], [0.29, 5.72, 29.45], [5.07, 8.65, 28.98], [2.47, 7.54, 28.91], [2.88, 4.66, 28.3], [4.26, 6.59, 27.52], [0.46, 4.72, 26.86], [1.04, 7.63, 26.55], [3.53, 8.66, 26.39], [2.9, 5.57, 25.69], [4.42, 0.74, 37.9], [0.32, 10.45, 37.08], [1.02, 1.64, 36.66], [3.7, 2.62, 36.48], [3.04, 11.47, 36.16], [1.78, 3.63, 35.37], [0.27, 11.54, 34.62], [5.11, 2.78, 34.06], [2.44, 1.63, 33.96], [2.96, 10.46, 33.45], [4.37, 0.77, 32.74], [0.5, 10.46, 32.08], [1.05, 1.68, 31.53], [3.69, 2.77, 31.38], [3.15, 11.55, 30.87], [1.73, 3.69, 30.19], [0.34, 11.56, 29.46], [5.06, 2.79, 29.02], [2.51, 1.66, 28.87], [2.95, 10.55, 28.27], [4.46, 0.74, 27.49], [0.55, 10.37, 26.87], [1.13, 2.07, 26.61], [3.73, 2.87, 26.44], [2.78, 0.16, 25.74]], "largest_force_eV_per_A": 0.03}, "run_times": ["structure search with the learned potential PET-MAD and D3 (114 atoms): 434 s on 16 vCPUs (AMD EPYC).", "r²SCAN+rVV10 potentials and edges of a bulk crystal in our DFT code (8 atoms): 6 s on 16 vCPUs (AMD EPYC).", "HSE06 band edges of a bulk crystal in our DFT code (8 atoms): 15 s on 16 vCPUs (AMD EPYC).", "r²SCAN+rVV10 relaxation of a slab in our DFT code, 7 runs (50 to 114 atoms): 44 to 450 s each on 16 vCPUs (AMD EPYC, Intel Xeon).", "r²SCAN+rVV10 single point of a slab in our DFT code, 7 runs (50 to 114 atoms): 53 to 487 s each on 16 vCPUs (AMD EPYC, Intel Xeon)."]}